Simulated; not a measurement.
{"series": "Pairs of B on a site of Si with a defect on a site of Si in zircon-type HfSiO4, at the charge -2", "what_changes": "the partner", "about": "These values are gathered from the members' own records, and the series may have further members that aren't given here. A pair of members is compared in the methods that have both. The methods disagree on it if two put it in opposite orders, each by more than any stated margin, and it's otherwise too close to tell if one is within that margin. Signs are counted likewise. A percentage is null where the mean size is within the margin. Agreement between methods doesn't show that they're right.", "quantities": [{"quantity": "the relaxation volume with the Fermi level tied to the valence band's edge, in Å³", "methods_and_checks": ["Plane-wave PAW DFT, from supercells' stresses, with each method on its own lattice. Against measurements, and as a share of their mean size, HSE06 missed the volumes of 12 dopants in Si, Ge, GaAs and diamond by 20% on average, the pressure shifts of 16 levels in Si, Ge, GaAs and InP by 19%, and the traceless dipoles of 6 defects in Si and diamond by 26%, with every clear sign right. Most of those levels' shifts are largely the band's own. No other host was checked, and so no oxide or nitride."], "members": [{"member": "Al on a site of Si", "note": "In the search this pair lay above its separated parts at every Fermi level, so it isn't bound, and would last only while they can't move.", "HSE06": -0.7, "DD-r²SCAN": -0.7, "r²SCAN": -0.6, "HSEsol": -0.9}, {"member": "P on a site of Si", "note": "In the search this pair lay above its separated parts at every Fermi level, so it isn't bound, and would last only while they can't move.", "HSE06": -0.7, "DD-r²SCAN": -1.0, "r²SCAN": -0.9, "HSEsol": -1.4}], "agreement": {"margin": 0.7, "all methods": {"on_each_member's_sign": {"agree": 0, "disagree": 0, "too_close_to_tell": 2}, "on_each_pair's_order": {"agree": 0, "disagree": 0, "too_close_to_tell": 1}}, "DD-r²SCAN against HSE06": {"on_each_member's_sign": {"agree": 0, "disagree": 0, "too_close_to_tell": 2}, "on_each_pair's_order": {"agree": 0, "disagree": 0, "too_close_to_tell": 1}, "mean_difference": -0.15, "mean_absolute_difference_as_percent_of_the_mean_size": null, "mean_absolute_difference_in_changes_between_members_as_percent_of_their_mean_size": null}, "r²SCAN against HSE06": {"on_each_member's_sign": {"agree": 0, "disagree": 0, "too_close_to_tell": 2}, "on_each_pair's_order": {"agree": 0, "disagree": 0, "too_close_to_tell": 1}, "mean_difference": -0.05, "mean_absolute_difference_as_percent_of_the_mean_size": null, "mean_absolute_difference_in_changes_between_members_as_percent_of_their_mean_size": null}, "HSEsol against HSE06": {"on_each_member's_sign": {"agree": 0, "disagree": 0, "too_close_to_tell": 2}, "on_each_pair's_order": {"agree": 0, "disagree": 0, "too_close_to_tell": 1}, "mean_difference": -0.45, "mean_absolute_difference_as_percent_of_the_mean_size": null, "mean_absolute_difference_in_changes_between_members_as_percent_of_their_mean_size": null}}}]}